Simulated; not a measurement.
{"property": "ideal shear strength", "host": "CaO", "host_structure": "rock-salt", "load": "shear on (1 1 0) along [1 -1 0]", "series": ["Ideal strengths of rock-salt CaO", "The ideal strength of rock-salt crystals in shear on (1 1 0) along [1 -1 0]"], "definition": "The crystal's (1 1 0) planes, whose normal is z, are sheared evenly towards [1 -1 0], which is x, with its atoms and the other five stresses relaxed. The ideal strength is the first peak of the true stress against the engineering strain, along a path that keeps the cell's periodicity and the symmetry that the load leaves. It is an upper bound for a crystal with no defects, and real ones usually fail far below it.", "method": "r²SCAN, PBEsol and RPBE each relaxed the crystal and followed its own path, in VASP 6.6.1 (a patched build), in a cell of 2 atoms with 512 k-points and Gaussian smearing of 0.07 eV. All values are from plane waves to 600 eV and the PAW datasets Ca_sv_GW and O_GW_new. Stresses were corrected for the basis's Pulay stress. An optimiser of ours relaxed whatever the load's symmetry leaves free, until what was left should change the stress by about 1% or 0.02 GPa, though a point, even the peak, can be some 6% high where the crystal is about to give way. The highest point was then nudged, within that symmetry, and relaxed again more tightly. A fall of under 2% or 0.03 GPa isn't counted as a peak. The peak is the highest calculated point, so its strain can be off by half a step, and its stress can be about 2% low. HSE06 is a single point at r²SCAN's peak, on 216 k-points. Its stress is the slope of its energy along that path, with r²SCAN's change to the finer mesh added, so it only estimates its own peak. The runs had no spin. r²SCAN's path was tested near its highest stress, and further back if it was unstable there. The test took the phonons by finite displacements (Phonopy), at the 16 wavevectors of a supercell of 32 atoms with 15 k-points, and long waves in every direction from the elastic constants under that stress. It misses instabilities at other wavevectors, and any that has healed by that strain. Wavevectors are in the conventional cell's reciprocal vectors. A long wave's stiffness isn't given where a phonon at Γ is imaginary. Gaps are those on the k-mesh. There is no spin–orbit coupling, zero-point motion or temperature.", "known_errors": "On the cases calculated so far, the main method missed its check against published measurements, most of them taken from abstracts or at second hand: a crystal's lowest limit in shear differed from the stress at an indenter's first pop-in by 38% (1.9 GPa) at the median of 22 crystals, and was the higher in 12, and the order was right in 83% of the pairs whose measurements differ by over 30%. In a sample of cases, a finer k-mesh with less smearing moved most peaks by under 1%, but several metals' by up to 7%. Where a curve pauses, the mesh can also decide whether that pause counts as the first peak, and so change the value severalfold. Single points in a second code, our DFT code, on the same structures gave most peak stresses within 2%, and all over 1 GPa within 6%. Where PBEsol's peak was estimated in the same way as HSE06's, as a test, it missed that functional's own by 1% at the median, but by over 10% in a few cases.", "peak_stress_GPa": {"r2SCAN": 12.3, "PBEsol": 11.9, "RPBE": 8.39, "HSE06": 11.4}, "agreement": "The methods span 3.91 GPa, or 36% of their mean size.", "strain_at_the_peak_percent": {"r2SCAN": 24.5, "PBEsol": 24.5, "RPBE": 24.5}, "how_the_path_ends": {"r2SCAN, PBEsol and RPBE": "The stress passes through a smooth peak."}, "earlier_instability": "In r²SCAN the path becomes unstable at about 12.2% strain and 8.91 GPa, which is 72% of its highest stress, by a soft phonon at Γ. Beyond that the crystal would leave this path. It may fail there, or turn into a less symmetric form that carries more, which wasn't followed.", "peak_stress_over_modulus_under_this_load_r2SCAN": 0.144, "unstrained_crystal": {"space_group": "Fm-3m (225)", "conventional_cell_to_which_the_indices_refer": {"r2SCAN": {"a_ang": 4.792}, "PBEsol": {"a_ang": 4.764}, "RPBE": {"a_ang": 4.886}}, "modulus_under_this_load_from_the_elastic_constants_r2SCAN_GPa": 86, "the_same_from_a_parabola_through_the_path's_first_three_points_r2SCAN_GPa": 86, "structure_r2SCAN": {"cell_ang": [[-1.694, -2.396, 1.694], [1.694, -2.396, 1.694], [0.0, 0.0, 3.388]], "atoms_ang": ["Ca 0.000 0.000 0.000", "O 0.000 -2.396 3.388"]}}, "path_r2SCAN": {"columns": ["strain_percent", "stress_GPa", "energy_meV_per_atom", "volume_change_percent", "strain_along_z_percent", "the_Ca–O_bond_that_stretches_most_ang", "gap_eV"], "rows": ["0.0 | 0.0 | 0.0 | 0.0 | 0.0 | 2.396 | 4.2", "1.4 | 1.2 | 0.7 | 0.0 | 0.0 | 2.413 | 4.16", "3.5 | 2.96 | 4.5 | 0.2 | 0.2 | 2.441 | 4.1", "7.0 | 5.69 | 17.5 | 0.8 | 0.6 | 2.492 | 4.02", "10.5 | 8.04 | 38.1 | 1.8 | 1.4 | 2.549 | 3.95", "14.0 | 9.88 | 64.8 | 3.1 | 2.3 | 2.611 | 3.91", "17.5 | 11.2 | 95.9 | 4.7 | 3.5 | 2.678 | 3.88", "21.0 | 12.0 | 129.9 | 6.5 | 4.9 | 2.747 | 3.88", "24.5 | 12.3 | 165.4 | 8.5 | 6.4 | 2.819 | 3.71", "28.0 | 12.2 | 200.9 | 10.7 | 8.0 | 2.893 | 3.44", "31.5 | 12.0 | 235.7 | 13.0 | 9.6 | 2.968 | 3.19"]}, "tests_of_stability_r2SCAN": {"columns": ["strain_percent", "lowest_phonon", "stiffness_of_the_softest_long_wave_GPa"], "rows": ["7.0 | 4.68 THz at q = (0.5, 0, -0.5) | 66.5", "10.5 | 2.66 THz at Γ | 55.2", "14.0 | 2.80i THz at Γ | –", "21.0 | 5.12i THz at Γ | –"]}, "path_PBEsol_strain_percent_and_stress_GPa": "0.0 0.0; 1.4 1.18; 3.5 2.92; 7.0 5.61; 10.5 7.91; 14.0 9.69; 17.5 10.9; 21.0 11.6; 24.5 11.9; 28.0 11.8; 31.5 11.4", "path_RPBE_strain_percent_and_stress_GPa": "0.0 0.0; 1.4 0.84; 3.5 2.07; 7.0 3.98; 10.5 5.6; 14.0 6.85; 17.5 7.71; 21.0 8.21; 24.5 8.39; 28.0 8.31; 31.5 8.01", "at_the_highest_stress_r2SCAN": {"space_group": "C2/m (12)", "stresses_xx_yy_zz_yz_xz_xy_GPa_tension_positive": [-0.01, -0.01, -0.01, 0.0, 12.3, 0.0], "bonds_in_the_cell_with_their_lengths_unstrained_and_here_ang": ["2 Ca–O: 2.40 to 2.82", "2 Ca–O: 2.40 to 2.36", "2 Ca–O: 2.40 to 2.24"], "structure": {"cell_ang": [[-1.337, -2.363, 1.802], [2.167, -2.363, 1.802], [0.83, 0.0, 3.605]], "atoms_ang": ["Ca 0.000 0.000 0.000", "O 0.830 -2.363 3.605"]}}, "gaps_there_on_HSE06's_mesh_eV": {"HSE06": 4.65, "r2SCAN": 3.71}, "run_times": ["r²SCAN relaxation of the crystal, in VASP (2 atoms): 82 s on 16 vCPUs (AMD EPYC).", "r²SCAN relaxations along the path, in VASP (2 atoms): 244 s on 16 vCPUs (AMD EPYC).", "HSE06 single point at the peak, in VASP (2 atoms): 212 s on 32 vCPUs (Intel Xeon).", "r²SCAN single point at the peak, in VASP (2 atoms): 20 s on 16 vCPUs (AMD EPYC).", "r²SCAN phonons and stiffness of the unstrained crystal, in VASP (32 atoms): 330 s on 32 vCPUs (AMD EPYC).", "r²SCAN phonons and stiffness of the strained crystal, in VASP, 4 runs (32 atoms): 465 to 856 s each on 32 vCPUs (AMD EPYC, Intel Xeon).", "PBEsol relaxation of the crystal, in VASP (2 atoms): 10 s on 16 vCPUs (AMD EPYC).", "PBEsol relaxations along the path, in VASP (2 atoms): 138 s on 16 vCPUs (AMD EPYC).", "RPBE relaxation of the crystal, in VASP (2 atoms): 12 s on 16 vCPUs (Intel Xeon).", "RPBE relaxations along the path, in VASP (2 atoms): 202 s on 16 vCPUs (Intel Xeon)."]}